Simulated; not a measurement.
{"series": "Selective deposition: each precursor on a layer of SiMe₃(NMe₂) [(dimethylamino)trimethylsilane] on hydroxylated wurtzite ZnO(0001), with 5.6 bridging OH per nm²", "what_changes": "the precursor", "about": "These values are gathered from the members' own records, and the series may have further members that aren't given here. A pair of members is compared in the methods that have both. The methods disagree on it if two put it in opposite orders, each by more than any stated margin, and it's otherwise too close to tell if one is within that margin. Signs are counted likewise. A percentage is null where the mean size is within the margin. Agreement between methods doesn't show that they're right.", "quantities": [{"quantity": "the whole precursor's adsorption energy on the full layer, in eV", "methods_and_checks": ["Plane-wave PAW DFT on slabs in the DFT code. Learned potentials proposed the structures, r²SCAN+rVV10 converged them, and any other method is a single point on those. Energies have no zero-point terms. Each member has the fastest of its searched reactions, by transition-state theory at 250 °C and 10 Pa, so the sort can change along the series. A product can fall back until its by-product leaves, or until a further step uses it up, which is assumed to take a second. An H atom that splits off an arriving molecule on a metal is assumed not to return. The layer is one packing in a small periodic cell, on an ideal slab, and a missing molecule repeats in every cell. A real layer has a range of gaps, and boundaries and dirt, and can spread aside to make room. A co-reactant can also change it, as by hydrolysing a silane's remaining ligands. So these numbers don't say whether a real film grows. No barrier in a layer has been checked against a measurement. Forty cases on layers were searched again, from another seed and with twice the effort. In r²SCAN+rVV10, 76 bound states moved by 0.06 eV on average (5% of the binding), and three were lower by 0.2 to 0.9 eV. 126 reactions' tops moved by 0.15 eV (13% of their mean distance from the gas's level): 12 were lower by 0.2 to 1.3 eV, and 14 higher by 0.2 to 1.0. So the fastest rate at 250 °C moved over a hundredfold on 17 of 75 faces. Both searches share their potentials and their rules for sites, and can miss the same path. These are calculated steps on ideal slabs, and no forecast of whether or where a film grows, even where the methods agree. A rule that we built on such steps called 22 of 50 published cases of selective deposition rightly (44%), where always saying “no selectivity” gets 25."], "members": [{"member": "Hf(NMe₂)₄ [tetrakis(dimethylamido)hafnium]", "r²SCAN+rVV10": -0.56, "rev-vdW-DF2": -0.5, "optB88-vdW": -0.76, "HSE06-D3(BJ)": -0.61}, {"member": "HfCl₄ [hafnium tetrachloride]", "note": "It binds more strongly beyond a barrier to its entry.", "r²SCAN+rVV10": -0.33, "rev-vdW-DF2": -0.29, "optB88-vdW": -0.45, "HSE06-D3(BJ)": -0.43, "ωB97M-V": -0.38}, {"member": "MoCl₅ [molybdenum pentachloride]", "r²SCAN+rVV10": -0.48, "rev-vdW-DF2": -0.44, "optB88-vdW": -0.61, "HSE06-D3(BJ)": -0.37}, {"member": "MoO₂Cl₂ [dichlorodioxomolybdenum]", "r²SCAN+rVV10": -0.28, "rev-vdW-DF2": -0.24, "optB88-vdW": -0.36, "HSE06-D3(BJ)": -0.37}, {"member": "Ru(tmm)(CO)₃ [tricarbonyl(trimethylenemethane)ruthenium]", "r²SCAN+rVV10": -0.38, "rev-vdW-DF2": -0.33, "optB88-vdW": -0.51, "HSE06-D3(BJ)": -0.41}]}, {"quantity": "the energy of the fastest reaction's top on the full layer, from the reactants, in eV"}, {"quantity": "the whole precursor's adsorption energy on the layer with one molecule missing, in eV", "methods_and_checks": ["Plane-wave PAW DFT on slabs in the DFT code. Learned potentials proposed the structures, r²SCAN+rVV10 converged them, and any other method is a single point on those. Energies have no zero-point terms. Each member has the fastest of its searched reactions, by transition-state theory at 250 °C and 10 Pa, so the sort can change along the series. A product can fall back until its by-product leaves, or until a further step uses it up, which is assumed to take a second. An H atom that splits off an arriving molecule on a metal is assumed not to return. The layer is one packing in a small periodic cell, on an ideal slab, and a missing molecule repeats in every cell. A real layer has a range of gaps, and boundaries and dirt, and can spread aside to make room. A co-reactant can also change it, as by hydrolysing a silane's remaining ligands. So these numbers don't say whether a real film grows. No barrier in a layer has been checked against a measurement. Forty cases on layers were searched again, from another seed and with twice the effort. In r²SCAN+rVV10, 76 bound states moved by 0.06 eV on average (5% of the binding), and three were lower by 0.2 to 0.9 eV. 126 reactions' tops moved by 0.15 eV (13% of their mean distance from the gas's level): 12 were lower by 0.2 to 1.3 eV, and 14 higher by 0.2 to 1.0. So the fastest rate at 250 °C moved over a hundredfold on 17 of 75 faces. Both searches share their potentials and their rules for sites, and can miss the same path. These are calculated steps on ideal slabs, and no forecast of whether or where a film grows, even where the methods agree. A rule that we built on such steps called 22 of 50 published cases of selective deposition rightly (44%), where always saying “no selectivity” gets 25."], "members": [{"member": "Hf(NMe₂)₄ [tetrakis(dimethylamido)hafnium]", "r²SCAN+rVV10": -1.94, "rev-vdW-DF2": -1.27, "optB88-vdW": -1.77, "HSE06-D3(BJ)": -1.85}, {"member": "HfCl₄ [hafnium tetrachloride]", "r²SCAN+rVV10": -3.58, "rev-vdW-DF2": -3.16, "optB88-vdW": -3.44, "HSE06-D3(BJ)": -3.9, "ωB97M-V": -3.76}, {"member": "MoCl₅ [molybdenum pentachloride]", "r²SCAN+rVV10": -4.09, "rev-vdW-DF2": -3.52, "optB88-vdW": -3.84, "HSE06-D3(BJ)": -4.41}, {"member": "MoO₂Cl₂ [dichlorodioxomolybdenum]", "r²SCAN+rVV10": -2.38, "rev-vdW-DF2": -2.0, "optB88-vdW": -2.24, "HSE06-D3(BJ)": -2.56}, {"member": "Ru(tmm)(CO)₃ [tricarbonyl(trimethylenemethane)ruthenium]", "r²SCAN+rVV10": -0.86, "rev-vdW-DF2": -0.67, "optB88-vdW": -0.99, "HSE06-D3(BJ)": -0.86, "ωB97M-V": -0.9}]}, {"quantity": "the energy of the fastest reaction's top on the layer with one molecule missing, from the reactants, in eV"}]}